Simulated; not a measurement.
{"series": "Wet etching of SiF₃–OSiH₃ by OH⁻", "what_changes": "the number of explicit waters", "about": "These values are gathered from the members' own records, and the series may have further members that aren't given here. A pair of members is compared in the methods that have both. The methods disagree on it if two put it in opposite orders, each by more than any stated margin, and it's otherwise too close to tell if one is within that margin. Signs are counted likewise. A percentage is null where the mean size is within the margin. Agreement between methods doesn't show that they're right.", "quantities": [{"quantity": "the free-energy barrier at 25 °C, in kJ/mol, as the largest rise from the separate reactants, their complex or an intermediate", "methods_and_checks": ["Each cluster is a free molecule, whose name gives the bond that breaks after a dash, or as atoms 1 and 2 of its SMILES, and one step's rate isn't a film's etch rate. The functionals' values are def2-TZVPD single points by PySCF 2.15.1, in SMD water unless another continuum is named, on B3LYP-D4's structures, which a learned potential proposed, and with B3LYP-D4's vibrations. Any CCSD(T) is Psi4 1.11's DLPNO, with MP2's correction to the basis limit and ωB97M-V's solvation. The separate reactants are the cluster alone, and the etchant with its waters, each at 1 mol/L but for water, which is pure. Every method's barrier is along the path whose top is the lowest found by ωB97M-V, though it may start from a minimum beside that path, and every method's highest free energy is on that same path, which needn't be the lowest by the other methods. These calculations missed their check against measurements. ωB97M-V's barriers are 13 kJ/mol (17%) off on average for molecules in water, and order 49 of 53 clearly different pairs rightly, but its differences are about as far off as the measured ones are large. Against films' etch rates it's 27 kJ/mol (30%) off for Si, Ge and their compounds, and 44 (54%) too low for metals' oxides. It orders only 24 of 35 clear pairs of films rightly, and wrongly makes nitride faster than silica in dilute HF, and Ge slower than Si in H₂O₂.", {"for": ["no further water molecules", "1 further water molecule"], "about": "The continuum alone hydrates a small ion too weakly, so with few waters the separate reactants lie too high, by tens of kJ/mol where there are none, and the levels above them are too low. The barrier can still be much higher, with so little water to carry a proton or hydrate the group that leaves."}, "Water's own path also runs in such a bath, so a barrier above water's doesn't mean that this etchant slows the step."], "members": [{"member": "no further water molecules", "note": "Associative.", "ωB97M-V": 92.7, "PBE0-D3(BJ)": 87.6, "r²SCAN-D4": 85.0, "LC-ωPBE-D3(BJ)": 97.8, "CCSD(T)": 90.9, "ωB97M-V in C-PCM": 94.2}, {"member": "1 further water molecule", "note": "Associative.", "ωB97M-V": 86.1, "PBE0-D3(BJ)": 78.9, "r²SCAN-D4": 77.2, "LC-ωPBE-D3(BJ)": 89.8, "CCSD(T)": 84.3, "ωB97M-V in C-PCM": 84.7}, {"member": "2 further water molecules", "note": "Associative.", "ωB97M-V": 72.1, "PBE0-D3(BJ)": 69.2, "r²SCAN-D4": 59.8, "LC-ωPBE-D3(BJ)": 67.2, "CCSD(T)": 85.4, "ωB97M-V in C-PCM": 73.7}, {"member": "3 further water molecules", "note": "Associative.", "ωB97M-V": 66.0, "PBE0-D3(BJ)": 64.2, "r²SCAN-D4": 54.9, "LC-ωPBE-D3(BJ)": 62.5, "CCSD(T)": 78.1, "ωB97M-V in C-PCM": 65.8}, {"member": "4 further water molecules", "note": "Associative.", "ωB97M-V": 65.8, "PBE0-D3(BJ)": 64.0, "r²SCAN-D4": 55.8, "LC-ωPBE-D3(BJ)": 62.3, "CCSD(T)": 77.1, "ωB97M-V in C-PCM": 66.4}, {"member": "6 further water molecules", "note": "Associative.", "ωB97M-V": 52.5, "PBE0-D3(BJ)": 52.0, "r²SCAN-D4": 42.6, "LC-ωPBE-D3(BJ)": 47.2, "ωB97M-V in C-PCM": 55.2}], "agreement": {"margin": 4.0, "all methods": {"on_each_member's_sign": {"agree": 6, "disagree": 0}, "on_each_pair's_order": {"agree": 12, "disagree": 0, "too_close_to_tell": 3}}, "PBE0-D3(BJ) against ωB97M-V": {"on_each_member's_sign": {"agree": 6, "disagree": 0}, "on_each_pair's_order": {"agree": 14, "disagree": 0, "too_close_to_tell": 1}, "mean_difference": -3.22, "mean_absolute_difference_as_percent_of_the_mean_size": 4.4, "mean_absolute_difference_in_changes_between_members_as_percent_of_their_mean_size": 16.6}, "r²SCAN-D4 against ωB97M-V": {"on_each_member's_sign": {"agree": 6, "disagree": 0}, "on_each_pair's_order": {"agree": 13, "disagree": 0, "too_close_to_tell": 2}, "mean_difference": -9.98, "mean_absolute_difference_as_percent_of_the_mean_size": 13.8, "mean_absolute_difference_in_changes_between_members_as_percent_of_their_mean_size": 11.1}, "LC-ωPBE-D3(BJ) against ωB97M-V": {"on_each_member's_sign": {"agree": 6, "disagree": 0}, "on_each_pair's_order": {"agree": 14, "disagree": 0, "too_close_to_tell": 1}, "mean_difference": -1.4, "mean_absolute_difference_as_percent_of_the_mean_size": 6.0, "mean_absolute_difference_in_changes_between_members_as_percent_of_their_mean_size": 29.0}, "ωB97M-V in C-PCM against ωB97M-V": {"on_each_member's_sign": {"agree": 6, "disagree": 0}, "on_each_pair's_order": {"agree": 14, "disagree": 0, "too_close_to_tell": 1}, "mean_difference": 0.8, "mean_absolute_difference_as_percent_of_the_mean_size": 1.8, "mean_absolute_difference_in_changes_between_members_as_percent_of_their_mean_size": 10.0}, "CCSD(T) against ωB97M-V": {"on_each_member's_sign": {"agree": 5, "disagree": 0}, "on_each_pair's_order": {"agree": 8, "disagree": 0, "too_close_to_tell": 2}, "mean_difference": 6.62, "mean_absolute_difference_as_percent_of_the_mean_size": 10.5, "mean_absolute_difference_in_changes_between_members_as_percent_of_their_mean_size": 59.7}}}, {"quantity": "the path's highest free energy above the separate reactants at 25 °C, in kJ/mol", "methods_and_checks": ["Each cluster is a free molecule, whose name gives the bond that breaks after a dash, or as atoms 1 and 2 of its SMILES, and one step's rate isn't a film's etch rate. The functionals' values are def2-TZVPD single points by PySCF 2.15.1, in SMD water unless another continuum is named, on B3LYP-D4's structures, which a learned potential proposed, and with B3LYP-D4's vibrations. Any CCSD(T) is Psi4 1.11's DLPNO, with MP2's correction to the basis limit and ωB97M-V's solvation. The separate reactants are the cluster alone, and the etchant with its waters, each at 1 mol/L but for water, which is pure. Every method's barrier is along the path whose top is the lowest found by ωB97M-V, though it may start from a minimum beside that path, and every method's highest free energy is on that same path, which needn't be the lowest by the other methods. These calculations missed their check against measurements. ωB97M-V's barriers are 13 kJ/mol (17%) off on average for molecules in water, and order 49 of 53 clearly different pairs rightly, but its differences are about as far off as the measured ones are large. Against films' etch rates it's 27 kJ/mol (30%) off for Si, Ge and their compounds, and 44 (54%) too low for metals' oxides. It orders only 24 of 35 clear pairs of films rightly, and wrongly makes nitride faster than silica in dilute HF, and Ge slower than Si in H₂O₂.", {"for": ["no further water molecules", "1 further water molecule"], "about": "The continuum alone hydrates a small ion too weakly, so with few waters the separate reactants lie too high, by tens of kJ/mol where there are none, and the levels above them are too low. The barrier can still be much higher, with so little water to carry a proton or hydrate the group that leaves."}, "Water's own path also runs in such a bath, so a barrier above water's doesn't mean that this etchant slows the step."], "members": [{"member": "no further water molecules", "ωB97M-V": 17.8, "PBE0-D3(BJ)": 20.7, "r²SCAN-D4": 14.8, "LC-ωPBE-D3(BJ)": 22.5, "CCSD(T)": 20.6, "ωB97M-V in C-PCM": 17.0}, {"member": "1 further water molecule", "ωB97M-V": 28.4, "PBE0-D3(BJ)": 30.8, "r²SCAN-D4": 26.5, "LC-ωPBE-D3(BJ)": 31.6, "CCSD(T)": 30.5, "ωB97M-V in C-PCM": 31.7}, {"member": "2 further water molecules", "ωB97M-V": 30.3, "PBE0-D3(BJ)": 33.7, "r²SCAN-D4": 28.3, "LC-ωPBE-D3(BJ)": 34.0, "CCSD(T)": 33.4, "ωB97M-V in C-PCM": 33.8}, {"member": "3 further water molecules", "ωB97M-V": 32.9, "PBE0-D3(BJ)": 36.5, "r²SCAN-D4": 30.0, "LC-ωPBE-D3(BJ)": 36.6, "CCSD(T)": 36.2, "ωB97M-V in C-PCM": 40.0}, {"member": "4 further water molecules", "ωB97M-V": 36.6, "PBE0-D3(BJ)": 40.6, "r²SCAN-D4": 33.6, "LC-ωPBE-D3(BJ)": 41.7, "CCSD(T)": 44.3, "ωB97M-V in C-PCM": 37.0}, {"member": "6 further water molecules", "ωB97M-V": 36.1, "PBE0-D3(BJ)": 37.9, "r²SCAN-D4": 30.9, "LC-ωPBE-D3(BJ)": 42.8, "ωB97M-V in C-PCM": 34.3}], "agreement": {"margin": 4.0, "all methods": {"on_each_member's_sign": {"agree": 6, "disagree": 0}, "on_each_pair's_order": {"agree": 6, "disagree": 1, "too_close_to_tell": 8}}, "PBE0-D3(BJ) against ωB97M-V": {"on_each_member's_sign": {"agree": 6, "disagree": 0}, "on_each_pair's_order": {"agree": 10, "disagree": 0, "too_close_to_tell": 5}, "mean_difference": 3.02, "mean_absolute_difference_as_percent_of_the_mean_size": 9.9, "mean_absolute_difference_in_changes_between_members_as_percent_of_their_mean_size": 12.6}, "r²SCAN-D4 against ωB97M-V": {"on_each_member's_sign": {"agree": 6, "disagree": 0}, "on_each_pair's_order": {"agree": 8, "disagree": 0, "too_close_to_tell": 7}, "mean_difference": -3.0, "mean_absolute_difference_as_percent_of_the_mean_size": 9.9, "mean_absolute_difference_in_changes_between_members_as_percent_of_their_mean_size": 16.4}, "LC-ωPBE-D3(BJ) against ωB97M-V": {"on_each_member's_sign": {"agree": 6, "disagree": 0}, "on_each_pair's_order": {"agree": 10, "disagree": 0, "too_close_to_tell": 5}, "mean_difference": 4.52, "mean_absolute_difference_as_percent_of_the_mean_size": 14.9, "mean_absolute_difference_in_changes_between_members_as_percent_of_their_mean_size": 19.0}, "ωB97M-V in C-PCM against ωB97M-V": {"on_each_member's_sign": {"agree": 6, "disagree": 0}, "on_each_pair's_order": {"agree": 7, "disagree": 0, "too_close_to_tell": 8}, "mean_difference": 1.95, "mean_absolute_difference_as_percent_of_the_mean_size": 9.3, "mean_absolute_difference_in_changes_between_members_as_percent_of_their_mean_size": 50.4}, "CCSD(T) against ωB97M-V": {"on_each_member's_sign": {"agree": 5, "disagree": 0}, "on_each_pair's_order": {"agree": 7, "disagree": 0, "too_close_to_tell": 3}, "mean_difference": 3.8, "mean_absolute_difference_as_percent_of_the_mean_size": 13.0, "mean_absolute_difference_in_changes_between_members_as_percent_of_their_mean_size": 27.8}}}]}